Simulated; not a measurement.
{"property": "nucleation of a metal on a surface: a small cluster, flat against heaped", "metal": "Sn", "atoms": 5, "substrate": "α-cristobalite SiO₂(101) with 4.9 F per nm²", "series": ["Sn clusters on α-cristobalite SiO₂(101) with 4.9 F per nm², by the number of atoms", "Clusters of 5 atoms on α-cristobalite SiO₂(101) with 4.9 F per nm², by the metal", "Clusters of 5 Sn atoms, by the substrate"], "slab": "The slab was cut from the bulk crystal, with two sheets of tetrahedra. Its lowest layers are held at the bulk's places, and their cut bonds are capped with H. Its top was annealed with the learned potential PET-MAD-S 1.6, and r²SCAN+rVV10 then chose among several forms. Its cell has 104 atoms.", "method": "Plane-wave PAW DFT, with a dipole correction, a 2×2 k-mesh and 0.03 eV of Gaussian smearing, from which the energies are extrapolated to none. r²SCAN+rVV10 (cutoff 570 eV) chose the structures. PBEsol (510 eV) and rev-vdW-DF2 (510 eV) relaxed those again wherever they give a value, with no wider search. All are on r²SCAN+rVV10's lattice. In the DFT code each final energy had a search for lower electronic states with collinear spins, which doesn't try every magnetic order. There is no spin–orbit, zero-point or thermal term, and no vibrations were calculated. The free atom is in each method's lowest state, which needn't be the real atom's.", "search": "The learned potentials PET-MAD-S v1.6.0 and PET-OMat-S v1.0.0 (with D3) and a third one relaxed 470 random, grown and altered starts, and any that split or came within 4.3 Å of its periodic image was dropped. r²SCAN+rVV10 at 450 eV on a 1×1 k-mesh shifted off Γ began to relax 18 of their low structures, and went on with 6, of which 3 had the full settings. A potential also chose some of the relaxations' steps, but every structure here ends on DFT's own forces (at most 0.06 eV/Å, or 0.08 in the other relaxed methods).", "definitions": "A cluster is heaped if an atom sits on top of others, or stands over 1.2 Å above one and clearly further from the slab, so an upright one counts. Any other is called flat, and can be tilted, puckered or even three-dimensional. Either may be a saddle. One under which a bond of the slab has parted counts apart, as reacted. Reactions, alloying and defects weren't searched for. But for their difference, the energies are of the lower of flat and heaped, and a positive binding is a gain.", "known_errors": "This method missed our own marks against measurements. In r²SCAN+rVV10, dimers' binding on metals had a median error of 47% (0.09 eV; always guessing the measured median gives 34%), too strong in 6 of 14, with the right sign in 10 of 11 changes over 0.1 eV. Lone atoms' binding, nearly all on metals, had a median error of 26% (0.53 eV; always guessing the measured median gives 15%), too strong in 21 of 26, with the right sign in 48 of 62 changes over 0.1 eV. Whether the flat cluster of six is the lower gave the observed wetting in 50 of 59 pairs, and wrongly said 'wets' in 9 and 'does not wet' in 0, while guessing that metals alone are wetted gets 50. No nitride, silica or passivated face was among these. A search of twice the effort from another seed, on 25 random pairs of this sort, ended over 0.1 eV lower for 8 of 129 structures and as much higher for 1 (by at most 1.2 eV, or 11% of that one's binding against free atoms). It found 6 forms that the first hadn't, and missed 3. With a denser mesh (and a metal one layer thicker) or a wider sheet, the binding per atom of 12 clusters of four against free atoms moved by at most 0.09 eV (2%). Heaped less flat moved by at most 0.11 eV (10% of its mean size), but for one case whose new search missed the lowest heap, by 2.0 eV.", "doubts": ["Some of these results are doubtful; see the notes after them."], "note": "Its flat form's atoms differ in height by 1.9 Å, so that form isn't a level layer.", "energies_eV": {"heaped less flat, for the whole cluster (positive if flat is lower)": {"r²SCAN+rVV10": -0.53, "PBEsol": -0.56, "rev-vdW-DF2": -0.49}, "binding per atom, against lone adatoms": {"r²SCAN+rVV10": 2.27, "PBEsol": 2.57, "rev-vdW-DF2": 2.29}, "binding of the last atom, against a lone adatom": {"r²SCAN+rVV10": 3.0, "PBEsol": 3.37, "rev-vdW-DF2": 2.95}, "binding per atom, against free atoms": {"r²SCAN+rVV10": 2.57, "PBEsol": 2.73, "rev-vdW-DF2": 2.55}, "binding against two clusters, of 3 and 2 atoms": {"r²SCAN+rVV10": 3.98, "PBEsol": 4.47, "rev-vdW-DF2": 3.89}}, "agreement_on_the_sign": {"heaped less flat, for the whole cluster (positive if flat is lower)": "all 3 methods agree", "binding per atom, against lone adatoms": "all 3 methods agree"}, "structures_in_r²SCAN+rVV10": {"surface_cell_ang": [[12.86, 0.0], [-2.05, 12.69]], "flat": {"shape": "three-dimensional", "raised_atoms": 0, "distances_between_neighbours_ang": [2.78, 2.8, 2.8, 2.8, 2.85, 3.03, 3.38, 3.4], "each_atom's_nearest_in_the_slab_ang": ["F 3.60", "F 3.69", "F 3.86", "F 3.91", "F 3.52"], "heights_over_the_clean_slab's_highest_atom_but_H_ang": [1.5, 2.09, 3.43, 3.2, 2.89], "largest_move_of_a_slab_atom_but_H_ang": 0.09, "bader_charge_e": 0.12, "atoms'_Hirshfeld_moments_muB": [0.0, 0.0, 0.0, 0.0, 0.0], "moment_of_the_cell_muB": 0.0, "highest_filled_and_lowest_empty_level_on_the_mesh_from_the_vacuum_eV": [-4.93, -3.59], "binding_within_the_cluster_lifted_off_and_frozen_eV": 11.83, "binding_of_that_frozen_cluster_to_the_slab_eV": 0.46, "distance_to_its_periodic_image_ang": 9.2, "atoms_from_its_middle_ang": ["Sn -0.11 -2.05 -1.12", "Sn -0.89 1.19 -0.54", "Sn -1.94 -1.03 0.81", "Sn 1.40 -0.45 0.58", "Sn 1.54 2.33 0.27"], "nearest_slab_atoms_ang": ["F 2.04 4.26 -2.63", "F -3.38 -2.06 -2.62", "F 0.38 -5.29 -2.64", "F -1.58 3.74 -3.11", "O -1.84 -0.54 -4.01", "O -0.72 -3.82 -4.47", "F 2.22 0.57 -3.11", "O 1.90 -3.75 -4.03", "Si 0.58 -4.67 -4.06"]}, "heaped": {"shape": "three-dimensional", "raised_atoms": 2, "distances_between_neighbours_ang": [2.8, 2.8, 2.8, 2.81, 2.81, 2.81, 3.61, 3.69, 3.72, 3.73], "each_atom's_nearest_in_the_slab_ang": ["F 3.55", "F 5.87", "F 3.69", "F 3.76", "F 4.04"], "heights_over_the_clean_slab's_highest_atom_but_H_ang": [1.98, 4.73, 1.81, 1.99, 3.71], "largest_move_of_a_slab_atom_but_H_ang": 0.1, "bader_charge_e": 0.11, "atoms'_Hirshfeld_moments_muB": [0.0, 0.0, 0.0, 0.0, 0.0], "moment_of_the_cell_muB": 0.0, "highest_filled_and_lowest_empty_level_on_the_mesh_from_the_vacuum_eV": [-5.31, -3.55], "binding_within_the_cluster_lifted_off_and_frozen_eV": 12.39, "binding_of_that_frozen_cluster_to_the_slab_eV": 0.44, "distance_to_its_periodic_image_ang": 10.1, "atoms_from_its_middle_ang": ["Sn 1.03 1.21 -0.86", "Sn 0.77 0.71 1.88", "Sn 0.98 -1.59 -1.03", "Sn -1.76 0.88 -0.86", "Sn -1.03 -1.20 0.87"], "nearest_slab_atoms_ang": ["F 3.46 0.39 -3.32", "F -0.35 3.58 -3.32", "F -2.15 -2.27 -2.87", "O -0.64 -0.71 -4.25", "O 0.49 1.64 -4.83"]}}, "lone_adatom": {"binding_against_the_free_atom_eV": {"r²SCAN+rVV10": 0.3, "PBEsol": 0.16, "rev-vdW-DF2": 0.26}, "in_r²SCAN+rVV10": {"each_atom's_nearest_in_the_slab_ang": ["F 2.73"], "heights_over_the_clean_slab's_highest_atom_but_H_ang": [1.54], "largest_move_of_a_slab_atom_but_H_ang": 0.04, "bader_charge_e": 0.06, "atoms'_Hirshfeld_moments_muB": [1.8], "moment_of_the_cell_muB": 2.0, "highest_filled_and_lowest_empty_level_on_the_mesh_from_the_vacuum_eV": [-4.48, -3.56]}}, "free_atom's_unpaired_electrons": {"r²SCAN+rVV10": 2.0, "PBEsol": 2.0, "rev-vdW-DF2": 2.0, "HSE06+D3(BJ)": 2.0}, "clean_slab_in_r²SCAN+rVV10": {"band_edges_from_the_vacuum_on_a_2x2_mesh_through_Gamma_eV": [-9.39, -2.32]}, "other_runs": "Those of the lone adatom, the clean slab and the other references are in this pair's record of two atoms, and each smaller cluster's in its own.", "notes_on_the_results": {"doubts": ["The program questioned the state or energy of the free atom in PBEsol (fractionally_occupied_shell) and the free atom in rev-vdW-DF2 (fractionally_occupied_shell)."]}, "run_times": ["relaxations with a learned potential, and not DFT, 5 runs (109 atoms): 1 to 13 s each on one shared H100.", "search for a cluster's structures on the learned potential PET-MAD-S v1.6.0 (109 atoms): 750 s on 8 vCPUs (AMD EPYC).", "search for a cluster's structures on the learned potential PET-OMat-S v1.0.0 (109 atoms): 905 s on 8 vCPUs (AMD EPYC).", "r²SCAN+rVV10 points of a first look at a cluster, in the DFT code, 10 runs (109 atoms): 89 to 404 s each on 8 vCPUs (AMD EPYC, Intel Xeon).", "r²SCAN+rVV10 points of a first look at a cluster (first steps chosen on PET-MAD-S v1.6.0, corrected to them), in the DFT code, 4 runs (109 atoms): 99 to 219 s each on 8 vCPUs (AMD EPYC, AMD EPYC 9755).", "r²SCAN+rVV10 points of a first look at a cluster (first steps chosen on PET-OMat-S v1.0.0, corrected to them), in the DFT code, 4 runs (109 atoms): 118 to 224 s each on 8 vCPUs (AMD EPYC, AMD EPYC 9755).", "r²SCAN+rVV10 points that relax a cluster, in the DFT code, 4 runs (109 atoms): 23 to 164 s each on 8 vCPUs (AMD EPYC, AMD EPYC 9755, Intel Xeon).", "r²SCAN+rVV10 points that relax a cluster (first steps chosen on PET-MAD-S v1.6.0, corrected to them), in the DFT code, 2 runs (109 atoms): 252 to 316 s each on 8 vCPUs (AMD EPYC, Intel Xeon).", "r²SCAN+rVV10 points that relax a cluster, with the search for lower states, in the DFT code, 3 runs (109 atoms): 325 to 418 s each on 16 vCPUs (Intel Xeon, Intel Xeon 6975P-C).", "PBEsol points that relax a cluster, with the search for lower states, in the DFT code, 2 runs (109 atoms): 166 to 177 s each on 16 vCPUs (AMD EPYC, Intel Xeon).", "rev-vdW-DF2 points that relax a cluster, with the search for lower states, in the DFT code, 2 runs (109 atoms): 210 to 226 s each on 16 vCPUs (Intel Xeon).", "r²SCAN+rVV10 single points of a cluster lifted off its slab, with the search for lower states, in the DFT code, 2 runs (5 atoms): 87 to 159 s each on 8 vCPUs (AMD EPYC, AMD EPYC 9755)."]}